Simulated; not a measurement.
{"title": "Ordered monolayers of R–COOH (R = phenyl) on bare Cu(111)", "method": "Plane-wave PAW DFT in VASP 6.6.1, at 0 K with no vibrations. rev-vdW-DF2 relaxed the structures, and r²SCAN+rVV10, optB88-vdW and BEEF-vdW are single points on those. The three vdW-DFs use VASP's recommended PAW datasets at 500 eV, and r²SCAN+rVV10 harder ones at 600 eV. The single points have real-space projectors, a dipole correction and on a metal a finer mesh of k-points than the relaxations. Smearing is Gaussian, of 0.15 eV on a metal and otherwise 0.03, and energies are extrapolated to none. At each density, rigid molecules with extended chains were packed from random starts, the learned potential PET-MAD-S with D3 relaxed and varied the best of those, and DFT relaxed the lowest few. The free molecule is the lowest of up to four conformers, with its chain extended.", "known_errors": "This kind of calculation missed our marks against measured monolayers, each of which was compared at its measured density, or else at the one with the lowest energy per molecule. For 33 layers the change of work function was off by 0.5 to 0.6 eV (69 to 87%, by the functional), mostly too negative, which is about as poor as guessing one value. Only 8 of those were measured from a clean face, and there rev-vdW-DF2 was off by 0.4 eV (56%). The tilts of 22 were off by 23° (109%), mostly too large. The thicknesses of 13 were off by 18%, and the densities of 18 by 19%, both mostly too small. The energies are unchecked. A second, harder search of 55 random layers found a packing over 0.1 eV lower for 3 of them, by up to 0.3 eV (16%). It moved their changes of work function, which depend strongly on the packing, by about 0.14 eV (12%) on average, and by up to 1.6 eV. Finer k-points moved 16 layers' energies by at most 0.02 eV (0.3% on average). The layer is a perfect crystal with at most three molecules in its cell, on a flat face. So small a cell can space the heads unevenly, which overstates a layer's crowding. A real layer has disordered chains, domains and pinholes, and may rebuild the face, as thiolates do on Cu, Ag and Au by binding adatoms. The search started from the stated form of the head, with acidic protons free to move, so another form may be lower. No barrier to forming the layer, or to its falling apart, was calculated. The energies leave out the entropy that a gas loses on binding, and any solvent, so they don't by themselves say which density forms. ", "face": {"name": "bare Cu(111)", "made": "The slab was cut from the bulk crystal, with 4 atomic layers. The lowest 2 are held at the bulk's places. It keeps the lattice constants of r²SCAN+rVV10, and was relaxed again in each layer's own cell."}, "molecule": {"formula": "C₇H₆O₂", "smiles": "OC(=O)c1ccccc1", "R": "phenyl"}, "equation": "R–COOH → RCOO* + ½ H₂", "notation": "* marks what is on the face, and a negative energy is downhill from the clean face and the gas. A tilt is from the face's normal, and the thickness runs from the clean face's highest atom to each molecule's highest, both other than H, and is averaged over the cell's molecules. The change of work function is that of the vacuum level over the face, against that under the slab.", "layers": [{"molecules_per_nm²": 5.21, "area_per_molecule_Å²": 19.2, "molecules_in_the_cell": 2, "k_points": "7×7", "energy_of_the_equation_per_molecule_eV": {"rev-vdW-DF2": -0.85, "r²SCAN+rVV10": -1.13, "optB88-vdW": -1.09, "BEEF-vdW": -0.39}, "energy_per_area_in_rev-vdW-DF2_eV_per_nm²": -4.4, "change_of_work_function_eV": {"rev-vdW-DF2": -1.67, "r²SCAN+rVV10": -1.76, "optB88-vdW": -1.57, "BEEF-vdW": -1.52}, "work_function_of_the_clean_slab_eV": {"rev-vdW-DF2": 5.08, "r²SCAN+rVV10": 4.97, "optB88-vdW": 5.08, "BEEF-vdW": 4.99}, "tilt_of_each_tail_degrees": [6, 6], "thickness_Å": 6.8, "each_molecule's_bonds_to_the_face_Å": ["O–Cu 1.97, O–Cu 2.03", "O–Cu 2.03, O–Cu 2.15, O–Cu 2.18"], "packings_relaxed_with_the_potential": 80, "DFT's_other_packings_above_it_eV_per_molecule": [0.0, 0.03]}, {"molecules_per_nm²": 4.55, "area_per_molecule_Å²": 22.0, "molecules_in_the_cell": 2, "k_points": "5×8", "energy_of_the_equation_per_molecule_eV": {"rev-vdW-DF2": -1.0, "r²SCAN+rVV10": -1.25, "optB88-vdW": -1.24, "BEEF-vdW": -0.72}, "energy_per_area_in_rev-vdW-DF2_eV_per_nm²": -4.6, "change_of_work_function_eV": {"rev-vdW-DF2": -1.36, "r²SCAN+rVV10": -1.43, "optB88-vdW": -1.35, "BEEF-vdW": -1.2}, "work_function_of_the_clean_slab_eV": {"rev-vdW-DF2": 5.07, "r²SCAN+rVV10": 4.96, "optB88-vdW": 5.08, "BEEF-vdW": 4.99}, "tilt_of_each_tail_degrees": [6, 6], "thickness_Å": 6.9, "each_molecule's_bonds_to_the_face_Å": ["O–Cu 1.99, O–Cu 1.99", "O–Cu 1.99, O–Cu 1.99"], "packings_relaxed_with_the_potential": 80, "DFT's_other_packings_above_it_eV_per_molecule": [0.02, 0.03]}, {"molecules_per_nm²": 3.64, "area_per_molecule_Å²": 27.4, "molecules_in_the_cell": 1, "k_points": "7×10", "energy_of_the_equation_per_molecule_eV": {"rev-vdW-DF2": -0.88, "r²SCAN+rVV10": -1.12, "optB88-vdW": -1.09, "BEEF-vdW": -0.67}, "energy_per_area_in_rev-vdW-DF2_eV_per_nm²": -3.2, "change_of_work_function_eV": {"rev-vdW-DF2": -1.09, "r²SCAN+rVV10": -1.16, "optB88-vdW": -1.04, "BEEF-vdW": -0.93}, "work_function_of_the_clean_slab_eV": {"rev-vdW-DF2": 5.07, "r²SCAN+rVV10": 4.95, "optB88-vdW": 5.08, "BEEF-vdW": 4.98}, "tilt_of_each_tail_degrees": [29], "thickness_Å": 6.4, "each_molecule's_bonds_to_the_face_Å": ["O–Cu 1.99, O–Cu 1.99"], "packings_relaxed_with_the_potential": 57, "DFT's_other_packings_above_it_eV_per_molecule": [0.02, 0.02]}], "between_the_densities": {"molecules_per_nm²_with_the_lowest_energy_per_molecule": {"rev-vdW-DF2": 4.55, "r²SCAN+rVV10": 4.55, "optB88-vdW": 4.55, "BEEF-vdW": 4.55}, "one_density_is_within_0.05_eV_of_the_lowest_in_every_method": true, "energy_of_each_added_molecule_eV": {"from 3.64 to 4.55 per nm²": {"rev-vdW-DF2": -1.5, "r²SCAN+rVV10": -1.8, "optB88-vdW": -1.8, "BEEF-vdW": -0.9}, "from 4.55 to 5.21 per nm²": {"rev-vdW-DF2": 0.2, "r²SCAN+rVV10": -0.3, "optB88-vdW": -0.1, "BEEF-vdW": 2.0}}, "note": "An added molecule's energy is a small difference between two layers, which magnifies their errors several times."}, "structure_of_one_layer": {"molecules_per_nm²": 4.55, "cell_Å": [[0.0, 8.721, 0.0], [-5.035, 0.0, 0.0], [0.0, 0.0, 30.0]], "atoms_Å": ["Cu -2.52 5.81 1.00 held", "Cu -1.26 5.09 3.06 held", "Cu 0.02 4.36 5.16", "Cu -3.73 3.60 7.28", "Cu -2.52 1.45 1.00 held", "Cu -1.26 0.73 3.06 held", "Cu -0.02 -0.00 5.16", "Cu -3.79 7.96 7.15", "Cu -1.26 3.63 1.00 held", "Cu 0.00 2.91 3.06 held", "Cu -3.80 2.18 5.18", "Cu -2.51 1.42 7.14", "Cu 0.00 5.81 1.00 held", "Cu -3.78 5.09 3.06 held", "Cu -2.52 4.34 5.12", "Cu -1.24 3.60 7.15", "Cu -1.26 7.99 1.00 held", "Cu 0.00 7.27 3.06 held", "Cu -3.78 6.52 5.13", "Cu -2.51 5.78 7.14", "Cu 0.00 1.45 1.00 held", "Cu -3.78 0.73 3.06 held", "Cu -2.52 -0.02 5.12", "Cu -1.29 7.96 7.28", "Cu -3.78 3.63 1.00 held", "Cu -2.52 2.91 3.06 held", "Cu -1.25 2.16 5.13", "Cu 0.01 1.42 7.31", "Cu -3.78 7.99 1.00 held", "Cu -2.52 7.27 3.06 held", "Cu -1.23 6.54 5.18", "Cu 0.00 5.78 7.31", "O -1.61 -0.45 9.22", "C -0.93 0.44 9.84", "O -0.13 1.27 9.29", "C -1.10 0.52 11.32", "C -2.09 -0.24 11.97", "C -2.23 -0.16 13.35", "C -1.37 0.65 14.10", "C -0.38 1.40 13.46", "C -0.24 1.34 12.07", "H -2.75 -0.87 11.37", "H -3.01 -0.74 13.85", "H -1.48 0.70 15.19", "H 0.30 2.04 14.04", "H 0.53 1.92 11.56", "O -3.42 3.91 9.22", "C -4.10 4.80 9.85", "O -4.89 5.64 9.29", "C -3.95 4.88 11.33", "C -4.81 5.70 12.07", "C -4.69 5.75 13.46", "C -3.70 5.00 14.11", "C -2.83 4.19 13.36", "C -2.96 4.12 11.98", "H -5.57 6.27 11.55", "H -5.37 6.38 14.03", "H -3.60 5.04 15.19", "H -2.06 3.60 13.86", "H -2.29 3.49 11.39"]}, "run_times": ["rev-vdW-DF2 relaxation of a molecule in VASP, with the learned potential PET-MAD-S choosing the steps (15 atoms): 346 s on 32 vCPUs (AMD EPYC).", "single points of a molecule in VASP, in rev-vdW-DF2, optB88-vdW, BEEF-vdW (15 atoms): 244 s on 32 vCPUs (AMD EPYC).", "single points of a molecule in VASP, in r²SCAN+rVV10 (15 atoms): 182 s on 32 vCPUs (AMD EPYC).", "rev-vdW-DF2 relaxation of a molecule in VASP, with the learned potential PET-MAD-S choosing the steps (2 atoms): 160 s on 8 vCPUs (AMD EPYC).", "single points of a molecule in VASP, in rev-vdW-DF2, optB88-vdW, BEEF-vdW (2 atoms): 206 s on 8 vCPUs (AMD EPYC).", "single points of a molecule in VASP, in r²SCAN+rVV10 (2 atoms): 183 s on 8 vCPUs (AMD EPYC).", "search over packings with the learned potential PET-MAD-S and D3, 2 runs (56 to 60 atoms): 193 to 271 s each on 32 vCPUs (AMD EPYC, Intel Xeon).", "rev-vdW-DF2 relaxation in VASP, with the learned potential PET-MAD-S choosing the steps, 6 runs (56 to 60 atoms): 1,092 to 2,592 s each on 32 vCPUs (AMD EPYC).", "rev-vdW-DF2 relaxation in VASP, with the learned potential PET-MAD-S choosing the steps, 9 runs (20 to 34 atoms): 649 to 2,927 s each on 16 vCPUs (AMD EPYC, Intel Xeon).", "single points in VASP, in rev-vdW-DF2, optB88-vdW, BEEF-vdW, 2 runs (56 to 60 atoms): 1,885 to 2,013 s each on 32 vCPUs (AMD EPYC).", "single points in VASP, in r²SCAN+rVV10, 6 runs (20 to 60 atoms): 1,157 to 2,221 s each on 32 vCPUs (AMD EPYC).", "single points in VASP, in rev-vdW-DF2, with spin, 2 runs (56 to 60 atoms): 638 to 1,203 s each on 32 vCPUs (AMD EPYC).", "single points in VASP, in rev-vdW-DF2, optB88-vdW, BEEF-vdW, 4 runs (20 to 34 atoms): 1,456 to 2,723 s each on 16 vCPUs (AMD EPYC).", "search over packings with the learned potential PET-MAD-S and D3 (34 atoms): 259 s on 16 vCPUs (AMD EPYC).", "single points in VASP, in rev-vdW-DF2, with spin (34 atoms): 783 s on 16 vCPUs (AMD EPYC)."]}